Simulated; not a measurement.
{"material": "Pna2₁ CdP₂(100) on Pca2₁ Bi₂MoO₆(100)", "family": "junctions of semiconductors and insulators", "design": {"substrate": "Bi2MoO6", "film": "CdP2", "fit": 1}, "method": "One abrupt interface between two stoichiometric slabs in vacuum, at 0 K, with the film strained to the substrate. Indices are on the axes of each space group's standard setting. Each crystal was relaxed beforehand in r²SCAN+rVV10 in VASP. The learned potential PET-MAD ranked its faces and endings, and with D3 chose the arrangement, and but for magnetic metals and some other magnets set the film's thinning and inner displacements and each slab's far face, which DFT holds as they are. r²SCAN+rVV10 in our DFT code (PAW, 480 eV, dipole correction) relaxed up to 6 Å on each side of the interface, and the same atoms of each slab alone, for up to three pairs of endings. The values are those of the pair with the highest work of separation less the cost of its two cuts, which is the potential's less what the bare slabs gain in DFT. Band edges are those of the unstrained bulk crystals in HSE06, plus any spin–orbit shift from r²SCAN in VASP, lined up by the atoms' potentials in each slab's middle, and followed to the interface along any field there.", "check_against_measurements": {"summary": "The valence offsets were compared with published measurements on 103 pairs, whatever face was measured, and the conduction offsets on 40, many of them derived from measured gaps. They were 0.91 and 0.93 eV off (root mean square). Half of the valence offsets were within 0.38 eV, but 19 missed by over 1 eV, and the worst by 3.9 eV. Sorted afterwards, those with a face that is said to be made neutral by a partly filled plane, or with a warning of a field, did no better than predicting no change, and those with a gap of over 6 eV were about 1.2 eV off. The work and the dipole are unchecked. About a fifth of the library was added after this comparison: most of its magnets, ordered alloys and semimetals, every crystal of over 24 atoms, and those with Pr, Nd or a noble gas.", "properties": {"valence offset": {"bar": "missed, with a mean error in a change of 0.92 eV, against a bar of 0.35 and 1.76 for predicting no change", "least_change_taken_as_resolved": "0.95 eV"}, "conduction offset": {"bar": "missed, with a mean error in a change of 0.70 eV, against a bar of 0.35 and 1.42 for predicting no change", "least_change_taken_as_resolved": "0.95 eV"}}}, "warnings": ["Only those faces of Bi₂MoO₆ that have small cells were tried, so it may have one of lower energy.", "Nothing tests how far the two crystals would react in time, or whether this interface could be grown. Other faces, endings or oxygen contents can give very different values."], "caution": "Some of these results are doubtful; see the notes after them.", "substrate": {"formula": "Bi2MoO6", "space_group": "Pca2_1", "lattice_lengths_A": [5.474, 16.184, 5.473], "face": "(100)", "cells_in_the_ending": 1, "outer_planes_before_relaxing": "O₃, O at 0.6 Å, Bi₂O₂ at 1.4 Å, Bi₂Mo₂ at 1.7 Å (the cut goes through a plane of O₆, and leaves it partly filled, with O₃)", "on_the_relaxed_bare_face": "each element's outermost atom lies at a depth of 0.0 Å for O, 0.8 Å for Bi and 1.3 Å for Mo", "hse06_gap_eV": 3.05, "r2scan_rvv10_gap_without_spin_orbit_coupling_eV": 2.25, "spin_orbit_coupling_included": true, "bare_ionisation_energy_eV": 7.75, "bare_electron_affinity_eV": 4.71}, "film": {"formula": "CdP2", "space_group": "Pna2_1", "lattice_lengths_A": [9.919, 5.402, 5.17], "face": "(100)", "cells_in_the_ending": 1, "outer_planes_before_relaxing": "Cd, P at 0.3 Å, P₂ at 1.5 Å, P at 2.7 Å", "on_the_relaxed_bare_face": "each element's outermost atom lies at a depth of 0.0 Å for P and 0.3 Å for Cd", "note": "The lattice lengths are the unstrained crystal's, and the bare levels the strained film's.", "hse06_gap_eV": 2.12, "r2scan_rvv10_gap_without_spin_orbit_coupling_eV": 1.6, "spin_orbit_coupling_included": true, "bare_ionisation_energy_eV": 5.13, "bare_electron_affinity_eV": 3.01}, "fit": "3 cells of CdP₂(100) on 1 of Bi₂MoO₆(100), with [010] along [001], in 88.6 Å² and 198 atoms; the film is strained by +4.3% and +1.3% in the plane and −2.4% along its normal", "values": {"valence_offset_eV": 2.41, "conduction_offset_eV": 1.48, "work_of_separation_J_per_m2": 0.65, "shortest_distance_across_A": 2.22, "interface_dipole_eV": -0.21, "alignment": "staggered (type II), with the lower conduction edge in Bi₂MoO₆ and the higher valence edge in CdP₂"}, "standard_errors": {"work_of_separation_J_per_m2": 0.02, "valence_offset_eV": 0.27, "conduction_offset_eV": 0.27, "interface_dipole_eV": 0.18, "shortest_distance_across_A": 0.32}, "definitions": {"valence_offset_eV": "The film's valence edge less the substrate's.", "conduction_offset_eV": "The film's conduction edge less the substrate's.", "work_of_separation_J_per_m2": "The energy to part the interface into two relaxed slabs, with the film still strained.", "shortest_distance_across_A": "The shortest distance between an atom of the substrate and one of the film.", "interface_dipole_eV": "How far joining raises the film's levels against the substrate's, from where a common vacuum level puts them.", "standard_errors": "Rough allowances for tied endings, a field in a slab, charge in r²SCAN's bands or a semimetal's gap on the k-mesh. They aren't statistical, and leave out the method's own error."}, "search": ["the learned potential PET-MAD, with D3's dispersion, relaxed 96 placings of 3 pairs of endings, and has a work of separation of 0.79 J/m² for this one", "Bi₂MoO₆ ends, before relaxing and in one cell of its face, in O₃, O at 0.6 Å, Bi₂O₂ at 1.4 Å, Bi₂Mo₂ at 1.7 Å (the cut goes through a plane of O₆, and leaves it partly filled, with O₃)", "CdP₂ ends, before relaxing and in one cell of its face, in Cd, P at 0.3 Å, P₂ at 1.5 Å, P at 2.7 Å"], "other_endings": ["in the same DFT with Bi₂MoO₆ ending in another arrangement of the same planes, which ranks 0.04 J/m² behind: valence offset +1.88 eV, conduction offset +0.95 eV, dipole −0.57 eV and work of separation 0.60 J/m², with a bare ionisation energy of 7.58 eV for Bi₂MoO₆ and P–O nearest across (its joined cell's furthest atom, of O, moved 1.25 Å; less sure, for next to no gap in the joined cell and a rearranged joined cell)", "in the same DFT with Bi₂MoO₆ ending in O, BiO at 0.8 Å, BiMoO at 1.2 Å, O₅ at 2.4 Å (the cut goes through a plane of O₄, and leaves it partly filled, with O), which ranks 0.23 J/m² behind: valence offset +1.56 eV, conduction offset +0.63 eV, dipole −0.14 eV and work of separation 0.33 J/m², with a bare ionisation energy of 6.83 eV for Bi₂MoO₆ and Cd–O nearest across (its joined cell's furthest atom, of O, moved 0.76 Å)", "another pair of endings ties with the first, in this ranking or in the potential's alone, so its values could have come first"], "bonding": "shortest distance across 2.22 Å (Cd–O, the film's atom first); contacts within 1.17 times their covalent radii and 0.7 Å of both atoms' shortest: Cd–O 3.4 per nm² at 2.22–2.37 Å, P–Bi 1.1 per nm² at 2.97 Å", "structure": {"cell_A": [[5.473, 0.0, 0.0], [0.0, 16.184, 0.0], [0.0, 0.0, 51.2]], "symbols": "O O O O O O Bi Bi Mo Mo Bi Bi O O O O O O O O O O O O Bi Bi Mo Mo Bi Bi O O O O O O O O O O O O Bi Bi Mo Mo Bi Bi O O O O O O O O O O O O Bi Bi Mo Mo Bi Bi O O O O O O O O O O O O Bi Bi Mo Mo Bi Bi O O O O O O O O O O O O Bi Bi Mo Mo Bi Bi O O O O O O O O O O O O Bi Bi Mo Mo Bi Bi O O O O O O Cd P P P P Cd Cd P P P P Cd Cd P P P P Cd Cd P P P P Cd Cd P P P P Cd Cd P P P P Cd Cd P P P P Cd Cd P P P P Cd Cd P P P P Cd Cd P P P P Cd Cd P P P P Cd Cd P P P P Cd", "substrate_atoms": 126, "positions_from_the_learned_potential_A": [[1.62, 3.78, 6.65], [3.43, 8.18, 6.76], [3.71, 16.05, 6.85], [3.98, 12.14, 7.03], [0.82, 13.6, 7.33], [3.8, 5.36, 7.36], [2.83, 14.69, 8.18], [5.03, 7.14, 7.49], [2.66, 4.1, 7.96], [5.42, 12.18, 7.98], [2.8, 9.57, 8.26], [5.06, 1.06, 7.89], [0.51, 10.44, 7.92], [3.34, 2.44, 8.36], [1.56, 4.74, 9.2], [1.95, 12.26, 9.29], [1.49, 16.1, 9.18], [4.36, 8.05, 9.31], [1.63, 8.14, 9.4], [4.22, 16.12, 9.5], [4.72, 12.56, 9.61], [4.21, 4.49, 9.85], [0.53, 2.42, 10.22], [3.42, 10.36, 10.5], [2.56, 1.27, 10.58], [0.11, 9.26, 10.71], [2.84, 12.1, 10.79], [0.1, 4.11, 10.85], [2.72, 6.79, 10.84], [5.44, 14.88, 10.96], [0.62, 5.87, 11.26], [3.19, 13.9, 11.17], [1.51, 11.81, 11.91], [2.04, 3.73, 11.93], [1.53, 0.03, 12.07], [4.36, 8.11, 12.1], [1.61, 8.12, 12.2], [4.28, 0.02, 12.21], [4.77, 3.78, 12.4], [4.2, 11.85, 12.5], [0.51, 13.89, 13.16], [3.34, 5.83, 13.23], [2.75, 14.92, 13.42], [0.08, 6.83, 13.44], [2.84, 4.06, 13.48], [0.1, 12.13, 13.58], [2.81, 9.36, 13.63], [0.02, 1.27, 13.64], [0.6, 10.36, 13.83], [3.25, 2.29, 13.9], [1.47, 4.33, 14.56], [2.03, 12.4, 14.66], [1.55, 16.16, 14.85], [4.35, 8.06, 14.86], [1.61, 8.06, 14.94], [4.28, 16.16, 14.95], [4.77, 12.4, 15.14], [4.2, 4.33, 15.24], [0.51, 2.29, 15.9], [3.34, 10.36, 15.97], [2.75, 1.27, 16.15], [0.08, 9.36, 16.17], [2.84, 12.13, 16.22], [0.1, 4.06, 16.32], [2.81, 6.83, 16.36], [0.02, 14.92, 16.38], [0.6, 5.83, 16.57], [3.25, 13.89, 16.64], [1.47, 11.85, 17.3], [2.03, 3.78, 17.4], [1.55, 0.02, 17.59], [4.35, 8.12, 17.6], [1.61, 8.12, 17.68], [4.28, 0.02, 17.69], [4.77, 3.78, 17.88], [4.2, 11.85, 17.97], [0.51, 13.89, 18.63], [3.34, 5.83, 18.7], [2.75, 14.92, 18.89], [0.08, 6.83, 18.91], [2.84, 4.06, 18.96], [0.1, 12.13, 19.05], [2.81, 9.36, 19.1], [0.02, 1.27, 19.12], [0.6, 10.36, 19.31], [3.25, 2.29, 19.38], [1.47, 4.33, 20.04], [2.03, 12.4, 20.14], [1.52, 16.17, 20.29], [4.37, 8.03, 20.43], [1.64, 8.03, 20.4], [4.26, 16.17, 20.48], [4.78, 12.42, 20.63], [4.24, 4.41, 20.67], [0.42, 2.29, 21.4], [3.35, 10.29, 21.31], [2.73, 1.3, 21.52], [0.0, 9.48, 21.61], [2.87, 12.08, 21.69], [0.13, 4.08, 21.74], [2.81, 6.85, 21.75], [5.4, 14.9, 21.89], [0.74, 5.86, 22.12], [3.3, 13.76, 22.34], [1.57, 11.69, 22.78], [2.01, 3.56, 22.93], [1.51, 0.03, 22.94], [4.39, 8.24, 23.45], [1.63, 8.16, 23.09], [4.26, 0.04, 23.35], [4.75, 3.92, 23.26], [4.41, 11.4, 23.32], [0.55, 13.88, 24.12], [3.17, 5.69, 24.44], [2.54, 15.14, 24.51], [0.31, 6.77, 24.28], [2.73, 3.95, 24.54], [5.33, 12.27, 24.58], [2.73, 9.33, 24.6], [0.11, 1.56, 24.21], [1.05, 11.27, 25.45], [3.63, 2.46, 25.14], [1.32, 3.93, 25.55], [1.25, 0.36, 25.57], [1.55, 7.94, 25.7], [4.08, 12.66, 25.72], [4.8, 14.53, 44.23], [1.17, 12.79, 44.55], [2.54, 13.9, 43.28], [0.2, 0.51, 43.17], [1.74, 15.61, 42.07], [3.57, 1.24, 41.76], [0.85, 14.75, 39.86], [4.48, 12.91, 39.56], [2.91, 13.93, 38.45], [5.33, 0.45, 38.36], [3.79, 15.6, 37.25], [1.94, 1.24, 36.95], [4.67, 14.72, 35.02], [1.05, 12.91, 34.72], [2.6, 13.93, 33.61], [0.17, 0.45, 33.52], [1.73, 15.6, 32.41], [3.58, 1.26, 32.11], [0.84, 14.71, 30.17], [4.46, 12.89, 29.88], [2.91, 13.96, 28.75], [5.31, 0.45, 28.73], [3.88, 15.56, 27.54], [2.02, 1.21, 27.44], [4.8, 9.13, 44.23], [1.17, 7.39, 44.55], [2.54, 8.5, 43.28], [0.2, 11.3, 43.17], [1.74, 10.22, 42.07], [3.57, 12.03, 41.76], [0.85, 9.35, 39.86], [4.48, 7.51, 39.56], [2.91, 8.54, 38.45], [5.33, 11.24, 38.36], [3.79, 10.21, 37.25], [1.94, 12.03, 36.95], [4.67, 9.33, 35.02], [1.05, 7.51, 34.72], [2.6, 8.54, 33.61], [0.17, 11.24, 33.52], [1.73, 10.21, 32.41], [3.58, 12.05, 32.11], [0.84, 9.35, 30.21], [4.53, 7.5, 29.95], [2.96, 8.55, 28.92], [5.31, 11.19, 28.69], [3.84, 10.04, 27.56], [2.04, 11.88, 27.46], [4.8, 3.74, 44.23], [1.17, 2.0, 44.55], [2.54, 3.11, 43.28], [0.2, 5.9, 43.17], [1.74, 4.82, 42.07], [3.57, 6.63, 41.76], [0.85, 3.96, 39.86], [4.48, 2.12, 39.56], [2.91, 3.14, 38.45], [5.33, 5.84, 38.36], [3.79, 4.81, 37.25], [1.94, 6.63, 36.95], [4.67, 3.93, 35.02], [1.05, 2.12, 34.72], [2.6, 3.14, 33.61], [0.17, 5.84, 33.52], [1.73, 4.82, 32.41], [3.58, 6.65, 32.11], [0.84, 3.95, 30.17], [4.46, 2.15, 29.92], [2.91, 3.19, 28.79], [5.32, 5.83, 28.68], [3.8, 4.81, 27.55], [2.0, 6.65, 27.47]], "relaxed_positions_A": [[1.62, 3.78, 6.65], [3.43, 8.18, 6.76], [3.71, 16.05, 6.85], [3.98, 12.14, 7.03], [0.82, 13.6, 7.33], [3.8, 5.36, 7.36], [2.83, 14.69, 8.18], [5.03, 7.14, 7.49], [2.66, 4.1, 7.96], [5.42, 12.18, 7.98], [2.8, 9.57, 8.26], [5.06, 1.06, 7.89], [0.51, 10.44, 7.92], [3.34, 2.44, 8.36], [1.56, 4.74, 9.2], [1.95, 12.26, 9.29], [1.49, 16.1, 9.18], [4.36, 8.05, 9.31], [1.63, 8.14, 9.4], [4.22, 16.12, 9.5], [4.72, 12.56, 9.61], [4.21, 4.49, 9.85], [0.53, 2.42, 10.22], [3.42, 10.36, 10.5], [2.56, 1.27, 10.58], [0.11, 9.26, 10.71], [2.84, 12.1, 10.79], [0.1, 4.11, 10.85], [2.72, 6.79, 10.84], [5.44, 14.88, 10.96], [0.62, 5.87, 11.26], [3.19, 13.9, 11.17], [1.51, 11.81, 11.91], [2.04, 3.73, 11.93], [1.53, 0.03, 12.07], [4.36, 8.11, 12.1], [1.61, 8.12, 12.2], [4.28, 0.02, 12.21], [4.77, 3.78, 12.4], [4.2, 11.85, 12.5], [0.51, 13.89, 13.16], [3.34, 5.83, 13.23], [2.75, 14.92, 13.42], [0.08, 6.83, 13.44], [2.84, 4.06, 13.48], [0.1, 12.13, 13.58], [2.81, 9.36, 13.63], [0.02, 1.27, 13.64], [0.6, 10.36, 13.83], [3.25, 2.29, 13.9], [1.47, 4.33, 14.56], [2.03, 12.4, 14.66], [1.55, 16.16, 14.85], [4.35, 8.06, 14.86], [1.61, 8.06, 14.94], [4.28, 16.16, 14.95], [4.77, 12.4, 15.14], [4.2, 4.33, 15.24], [0.51, 2.29, 15.9], [3.34, 10.36, 15.97], [2.75, 1.27, 16.15], [0.08, 9.36, 16.17], [2.84, 12.13, 16.22], [0.1, 4.06, 16.32], [2.81, 6.83, 16.36], [0.02, 14.92, 16.38], [0.6, 5.83, 16.57], [3.25, 13.89, 16.64], [1.47, 11.85, 17.3], [2.03, 3.78, 17.4], [1.55, 0.02, 17.59], [4.35, 8.12, 17.6], [1.61, 8.12, 17.68], [4.28, 0.02, 17.69], [4.77, 3.78, 17.88], [4.2, 11.85, 17.97], [0.51, 13.89, 18.63], [3.34, 5.83, 18.7], [2.75, 14.92, 18.89], [0.08, 6.83, 18.91], [2.84, 4.06, 18.96], [0.1, 12.13, 19.05], [2.81, 9.36, 19.1], [0.02, 1.27, 19.12], [0.6, 10.36, 19.31], [3.25, 2.29, 19.38], [1.47, 4.33, 20.04], [2.03, 12.4, 20.14], [1.52, 16.17, 20.28], [4.37, 8.03, 20.38], [1.65, 8.03, 20.39], [4.25, 16.16, 20.46], [4.77, 12.42, 20.6], [4.23, 4.41, 20.66], [0.36, 2.29, 21.39], [3.32, 10.29, 21.28], [2.72, 1.27, 21.57], [-0.01, 9.42, 21.66], [2.84, 12.06, 21.7], [0.09, 4.09, 21.77], [2.84, 6.88, 21.83], [5.38, 14.91, 21.9], [0.73, 5.84, 22.09], [3.29, 13.74, 22.31], [1.51, 11.68, 22.76], [1.95, 3.53, 22.93], [1.48, 0.03, 22.94], [4.36, 8.2, 23.32], [1.6, 8.15, 23.1], [4.21, 0.04, 23.3], [4.7, 3.99, 23.28], [4.35, 11.41, 23.26], [0.5, 13.86, 24.13], [2.88, 5.71, 24.35], [2.49, 15.16, 24.58], [0.32, 6.81, 24.27], [2.65, 3.92, 24.55], [5.31, 12.23, 24.53], [2.65, 9.42, 24.75], [0.06, 1.57, 24.21], [1.02, 11.15, 25.37], [3.53, 2.36, 25.0], [1.22, 3.78, 25.51], [1.11, 0.3, 25.56], [1.4, 8.04, 25.72], [4.1, 12.57, 25.7], [4.55, 14.44, 44.18], [0.92, 12.7, 44.5], [2.3, 13.81, 43.23], [-0.04, 0.42, 43.12], [1.5, 15.52, 42.02], [3.33, 1.15, 41.71], [0.6, 14.66, 39.81], [4.23, 12.82, 39.51], [2.66, 13.84, 38.4], [5.09, 0.36, 38.31], [3.54, 15.51, 37.2], [1.69, 1.15, 36.91], [4.43, 14.63, 34.97], [0.81, 12.82, 34.68], [2.36, 13.84, 33.56], [-0.08, 0.36, 33.47], [1.49, 15.51, 32.36], [3.34, 1.17, 32.06], [0.59, 14.63, 30.13], [4.22, 12.77, 29.79], [2.71, 13.91, 28.68], [5.1, 0.39, 28.69], [3.72, 15.48, 27.45], [1.82, 1.11, 27.51], [4.55, 9.05, 44.18], [0.92, 7.3, 44.5], [2.3, 8.41, 43.23], [-0.04, 11.21, 43.12], [1.5, 10.13, 42.02], [3.33, 11.94, 41.71], [0.6, 9.26, 39.81], [4.23, 7.42, 39.51], [2.66, 8.45, 38.4], [5.09, 11.15, 38.31], [3.54, 10.12, 37.2], [1.69, 11.94, 36.91], [4.43, 9.24, 34.97], [0.81, 7.42, 34.68], [2.36, 8.45, 33.56], [-0.08, 11.15, 33.47], [1.49, 10.12, 32.36], [3.34, 11.96, 32.06], [0.57, 9.23, 30.18], [4.31, 7.34, 29.85], [2.73, 8.47, 28.89], [5.1, 11.09, 28.61], [3.59, 9.94, 27.51], [1.81, 11.83, 27.49], [4.55, 3.65, 44.18], [0.92, 1.91, 44.5], [2.3, 3.02, 43.23], [-0.04, 5.82, 43.12], [1.5, 4.73, 42.02], [3.33, 6.54, 41.71], [0.6, 3.87, 39.81], [4.23, 2.03, 39.51], [2.66, 3.05, 38.4], [5.09, 5.75, 38.31], [3.54, 4.72, 37.2], [1.69, 6.54, 36.91], [4.43, 3.84, 34.97], [0.81, 2.03, 34.68], [2.36, 3.05, 33.56], [-0.08, 5.75, 33.47], [1.49, 4.73, 32.36], [3.34, 6.56, 32.06], [0.61, 3.9, 30.1], [4.23, 2.09, 29.86], [2.7, 3.15, 28.72], [5.11, 5.73, 28.51], [3.58, 4.69, 27.36], [1.82, 6.57, 27.44]], "largest_force_eV_per_A": 0.061}, "notes_on_the_results": {"warnings": ["Bi₂MoO₆'s bare levels, and so the dipole, are those of its partly filled plane, and may be far from a real surface's. So may the line-up, where the crystals hardly bond."]}, "run_times": ["structure search with the learned potential PET-MAD and D3 (198 atoms): 1,151 s on 16 vCPUs (Intel Xeon).", "r²SCAN+rVV10 potentials and edges of a bulk crystal in our DFT code, 2 runs (12 to 36 atoms): 7 to 11 s each on 16 vCPUs (AMD EPYC).", "HSE06 band edges of a bulk crystal in our DFT code (36 atoms): 47 s on 60 vCPUs (AMD EPYC).", "HSE06 band edges of a bulk crystal in our DFT code (12 atoms): 13 s on 16 vCPUs (AMD EPYC).", "r²SCAN+rVV10 relaxation of a slab in our DFT code, 7 runs (72 to 198 atoms): 141 to 1,988 s each on 16 vCPUs (AMD EPYC, Intel Xeon).", "r²SCAN+rVV10 single point of a slab in our DFT code, 7 runs (72 to 198 atoms): 37 to 311 s each on 16 vCPUs (AMD EPYC)."]}